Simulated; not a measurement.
{"material": "R-3m B₆P(01-12) on Pmc2₁ AlGaN₂(010) [wurtzite (10-10)]", "family": "junctions of semiconductors and insulators", "design": {"substrate": "AlGaN2", "film": "B6P", "fit": 1}, "method": "One abrupt interface between two stoichiometric slabs in vacuum, at 0 K, with the film strained to the substrate. Indices are on the axes of each space group's standard setting. Each crystal was relaxed beforehand in r²SCAN+rVV10 in VASP. The learned potential PET-MAD ranked its faces and endings, and with D3 chose the arrangement, and but for magnetic metals and some other magnets set the film's thinning and inner displacements and each slab's far face, which DFT holds as they are. r²SCAN+rVV10 in our DFT code (PAW, 480 eV, dipole correction) relaxed up to 6 Å on each side of the interface, and the same atoms of each slab alone, for up to three pairs of endings. The values are those of the pair with the highest work of separation less the cost of its two cuts, which is the potential's less what the bare slabs gain in DFT. Band edges are those of the unstrained bulk crystals in HSE06, plus any spin–orbit shift from r²SCAN in VASP, lined up by the atoms' potentials in each slab's middle, and followed to the interface along any field there.", "check_against_measurements": {"summary": "The valence offsets were compared with published measurements on 103 pairs, whatever face was measured, and the conduction offsets on 40, many of them derived from measured gaps. They were 0.91 and 0.93 eV off (root mean square). Half of the valence offsets were within 0.38 eV, but 19 missed by over 1 eV, and the worst by 3.9 eV. Sorted afterwards, those with a face that is said to be made neutral by a partly filled plane, or with a warning of a field, did no better than predicting no change, and those with a gap of over 6 eV were about 1.2 eV off. The work and the dipole are unchecked. About a fifth of the library was added after this comparison: most of its magnets, ordered alloys and semimetals, every crystal of over 24 atoms, and those with Pr, Nd or a noble gas.", "properties": {"valence offset": {"bar": "missed, with a mean error in a change of 0.92 eV, against a bar of 0.35 and 1.76 for predicting no change", "least_change_taken_as_resolved": "0.95 eV"}, "conduction offset": {"bar": "missed, with a mean error in a change of 0.70 eV, against a bar of 0.35 and 1.42 for predicting no change", "least_change_taken_as_resolved": "0.95 eV"}}}, "warnings": ["Under this face, AlGaN₂'s ordered cell has planes with unlike shares of Ga and Al, where a random alloy's are alike. So its bare levels and the values belong to this ordering and ending, and needn't be the alloy's.", "AlGaN₂ is a small ordered cell, which stands for a crystal whose mixed atoms are usually disordered. Its gap and band edges may differ from a random one's by a few tenths of an eV.", "Nothing tests how far the two crystals would react in time, or whether this interface could be grown. Other faces, endings or oxygen contents can give very different values."], "substrate": {"formula": "AlGaN2", "space_group": "Pmc2_1", "lattice_lengths_A": [3.141, 5.435, 5.088], "face": "(010)", "cells_in_the_ending": 1, "outer_planes_before_relaxing": "GaN, AlN at 0.9 Å, AlN at 2.7 Å", "on_the_relaxed_bare_face": "each element's outermost atom lies at a depth of 0.0 Å for N, 0.2 Å for Ga and 0.8 Å for Al", "hse06_gap_eV": 4.39, "r2scan_rvv10_gap_without_spin_orbit_coupling_eV": 3.55, "spin_orbit_coupling_included": true, "bare_ionisation_energy_eV": 6.84, "bare_electron_affinity_eV": 2.45}, "film": {"formula": "B6P", "space_group": "R-3m", "lattice_lengths_A": [5.972, 5.972, 11.814], "face": "(01-12)", "cells_in_the_ending": 1, "outer_planes_before_relaxing": "B₃, P at 0.7 Å, B₃ at 1.1 Å, B₃ at 1.7 Å", "on_the_relaxed_bare_face": "each element's outermost atom lies at a depth of 0.0 Å for B and 0.4 Å for P", "note": "The lattice lengths are the unstrained crystal's, and the bare levels the strained film's.", "hse06_gap_eV": 3.2, "r2scan_rvv10_gap_without_spin_orbit_coupling_eV": 2.64, "spin_orbit_coupling_included": false, "bare_ionisation_energy_eV": 6.7, "bare_electron_affinity_eV": 3.5}, "fit": "2 cells of B₆P(01-12) on 4 of AlGaN₂(010), with [2-1-10] along [10-1], in 63.9 Å² and 268 atoms; the film is strained by +4.3% and −2.0% in the plane and −0.4% along its normal", "values": {"valence_offset_eV": 0.85, "conduction_offset_eV": -0.34, "work_of_separation_J_per_m2": 2.77, "shortest_distance_across_A": 1.55, "interface_dipole_eV": 0.71, "alignment": "straddling (type I), with the lower conduction edge in B₆P and the higher valence edge in B₆P"}, "standard_errors": {}, "definitions": {"valence_offset_eV": "The film's valence edge less the substrate's.", "conduction_offset_eV": "The film's conduction edge less the substrate's.", "work_of_separation_J_per_m2": "The energy to part the interface into two relaxed slabs, with the film still strained.", "shortest_distance_across_A": "The shortest distance between an atom of the substrate and one of the film.", "interface_dipole_eV": "How far joining raises the film's levels against the substrate's, from where a common vacuum level puts them."}, "search": ["the learned potential PET-MAD, with D3's dispersion, relaxed 32 placings, and has a work of separation of 3.14 J/m² for this one", "AlGaN₂ ends, before relaxing and in one cell of its face, in GaN, AlN at 0.9 Å, AlN at 2.7 Å", "B₆P ends, before relaxing and in one cell of its face, in B₃, P at 0.7 Å, B₃ at 1.1 Å, B₃ at 1.7 Å", "AlGaN₂'s indices are on its ordered cell's axes, and its (010) is the (10-10) face of its parent wurtzite"], "other_endings": [], "bonding": "shortest distance across 1.55 Å (B–N, the film's atom first); contacts within 1.17 times their covalent radii and 0.7 Å of both atoms' shortest: B–N 4.7 per nm² at 1.55–1.57 Å, P–N 1.6 per nm² at 1.77 Å, B–Ga 4.7 per nm² at 1.93–2.16 Å", "structure": {"cell_A": [[3.141, 5.088, 0.0], [-9.424, 5.088, 0.0], [0.0, 0.0, 53.76]], "symbols": "Ga N Al N N Al N Ga Ga N Al N N Al N Ga Ga N Al N N Al N Ga Ga N Al N N Al N Ga Ga N Al N N Al N Ga Ga N Al N N Al N Ga Ga N Al N N Al N Ga Ga N Al N N Al N Ga Ga N Al N N Al N Ga Ga N Al N N Al N Ga Ga N Al N N Al N Ga Ga N Al N N Al N Ga Ga N Al N N Al N Ga Ga N Al N N Al N Ga Ga N Al N N Al N Ga Ga N Al N N Al N Ga B B B P B B B B B B P B B B B B B P B B B B B B P B B B B B B P B B B B B B P B B B B B B P B B B B B B P B B B B B B P B B B B B B P B B B B B B P B B B B B B P B B B B B B P B B B B B B P B B B B B B P B B B B B B P B B B B B B P B B B B B B P B B B B B B P B B B B B B P B B B", "substrate_atoms": 128, "positions_from_the_learned_potential_A": [[-6.28, 5.26, 7.34], [-6.28, 7.05, 7.12], [-4.71, 7.62, 7.89], [-7.85, 4.42, 7.99], [-4.71, 6.98, 9.73], [-4.71, 5.1, 9.81], [-6.28, 9.59, 10.64], [-6.28, 7.62, 10.66], [-6.28, 5.09, 12.5], [-6.28, 7.05, 12.52], [-4.71, 7.63, 13.4], [-7.85, 4.43, 13.43], [-4.71, 6.98, 15.16], [-4.71, 5.09, 15.2], [-6.28, 9.6, 16.07], [-6.28, 7.63, 16.1], [-6.28, 5.09, 17.93], [-6.28, 7.05, 17.96], [-4.71, 7.63, 18.83], [-7.85, 4.43, 18.87], [-4.71, 6.98, 20.6], [-4.71, 5.09, 20.63], [-6.28, 9.6, 21.51], [-6.28, 7.63, 21.54], [-6.3, 5.07, 23.39], [-6.27, 7.03, 23.37], [-4.73, 7.64, 24.23], [-7.89, 4.45, 24.38], [-4.7, 6.92, 25.93], [-4.81, 5.08, 26.17], [-6.46, 9.65, 27.09], [-6.14, 7.59, 27.22], [-3.14, 5.26, 7.34], [-3.14, 7.05, 7.12], [-1.57, 7.62, 7.89], [-4.71, 4.42, 7.99], [-1.57, 6.98, 9.73], [-1.57, 5.1, 9.81], [-6.28, 4.5, 10.64], [-3.14, 7.62, 10.66], [-3.14, 5.09, 12.5], [-3.14, 7.05, 12.52], [-4.71, 2.54, 13.4], [-4.71, 4.43, 13.43], [-1.57, 6.98, 15.16], [-1.57, 5.09, 15.2], [-6.28, 4.51, 16.07], [-3.14, 7.63, 16.1], [-3.14, 5.09, 17.93], [-3.14, 7.05, 17.96], [-4.71, 2.54, 18.83], [-4.71, 4.43, 18.87], [-1.57, 6.98, 20.6], [-1.57, 5.09, 20.63], [-6.28, 4.51, 21.51], [-3.14, 7.63, 21.54], [-3.16, 5.1, 23.38], [-3.13, 7.06, 23.4], [-4.66, 2.53, 24.22], [-4.72, 4.41, 24.38], [-1.38, 6.92, 25.95], [-1.59, 5.08, 26.16], [-6.42, 4.52, 27.07], [-3.05, 7.57, 26.67], [-0.0, 0.17, 7.34], [0.0, 1.96, 7.12], [-7.85, 7.62, 7.89], [1.57, 4.42, 7.99], [-7.85, 6.98, 9.73], [-7.85, 5.1, 9.81], [-0.0, 4.5, 10.64], [-0.0, 2.53, 10.66], [-0.0, 0.0, 12.5], [0.0, 1.96, 12.52], [1.57, 2.54, 13.4], [1.57, 4.43, 13.43], [-7.85, 6.98, 15.16], [-7.85, 5.09, 15.2], [0.0, 4.51, 16.07], [0.0, 2.55, 16.1], [-0.0, 0.0, 17.93], [0.0, 1.96, 17.96], [1.57, 2.54, 18.83], [1.57, 4.43, 18.87], [-7.85, 6.98, 20.6], [-7.85, 5.09, 20.63], [0.0, 4.51, 21.51], [0.0, 2.55, 21.54], [-0.0, 0.0, 23.36], [0.03, 1.96, 23.37], [-7.81, 7.61, 24.24], [1.55, 4.41, 24.28], [-7.77, 7.01, 26.04], [-7.96, 5.13, 26.19], [-0.04, 4.48, 27.07], [0.04, 2.58, 26.73], [-0.0, 5.26, 7.34], [-3.14, 1.96, 7.12], [-1.57, 2.53, 7.89], [-1.57, 4.42, 7.99], [-1.57, 1.89, 9.73], [1.57, 5.1, 9.81], [-3.14, 4.5, 10.64], [-3.14, 2.53, 10.66], [-0.0, 5.09, 12.5], [-3.14, 1.96, 12.52], [-1.57, 2.54, 13.4], [-1.57, 4.43, 13.43], [-1.57, 1.89, 15.16], [1.57, 5.09, 15.2], [-3.14, 4.51, 16.07], [-3.14, 2.55, 16.1], [-0.0, 5.09, 17.93], [-3.14, 1.96, 17.96], [-1.57, 2.54, 18.83], [-1.57, 4.43, 18.87], [-1.57, 1.89, 20.6], [1.57, 5.09, 20.63], [-3.14, 4.51, 21.51], [-3.14, 2.55, 21.54], [-0.02, 5.08, 23.36], [-3.11, 1.95, 23.35], [-1.55, 2.56, 24.16], [-1.59, 4.44, 24.37], [-1.49, 1.88, 25.87], [1.54, 5.09, 26.0], [-3.18, 4.46, 27.22], [-2.98, 2.41, 27.03], [2.52, 4.83, 46.64], [-3.72, 2.29, 46.53], [-1.39, 5.98, 46.52], [-0.05, 2.89, 46.27], [0.07, 1.05, 45.77], [1.7, 3.61, 45.76], [0.05, 6.12, 45.44], [1.6, 5.35, 45.28], [-1.57, 5.39, 44.94], [-3.22, 2.77, 44.97], [-1.47, 3.54, 44.64], [2.09, 4.01, 44.05], [-0.08, 0.53, 44.07], [-0.82, 6.62, 43.94], [-0.72, 3.2, 42.92], [1.08, 3.28, 42.82], [0.11, 1.67, 42.81], [-0.03, 6.25, 42.22], [0.01, 4.39, 41.89], [-1.43, 1.99, 41.88], [-7.88, 7.02, 41.6], [-1.58, 3.68, 41.4], [-0.04, 1.22, 41.11], [1.39, 3.62, 41.12], [-6.29, 9.54, 40.76], [-1.11, 2.34, 40.18], [-0.14, 3.95, 40.19], [0.68, 2.41, 40.06], [-0.79, 6.63, 39.06], [-2.14, 1.62, 38.95], [0.04, 5.1, 38.94], [-7.95, 7.13, 38.35], [-3.21, 2.73, 38.01], [-1.5, 5.42, 38.01], [1.47, 5.37, 37.72], [-6.36, 9.65, 37.52], [-0.11, 4.66, 37.24], [-1.82, 1.96, 37.24], [-0.09, 2.8, 36.89], [-1.18, 5.77, 36.3], [-3.35, 2.29, 36.31], [0.61, 5.84, 36.19], [0.71, 2.43, 35.18], [-6.93, 7.59, 35.07], [-7.89, 5.99, 35.06], [1.4, 5.48, 34.48], [1.43, 3.62, 34.13], [-0.0, 1.22, 34.13], [-1.74, 3.71, 33.84], [-0.15, 2.91, 33.65], [-8.04, 5.54, 33.36], [-6.61, 7.94, 33.36], [-0.16, 6.22, 33.01], [0.3, 1.58, 32.43], [1.28, 3.18, 32.43], [-2.6, 4.2, 32.28], [0.6, 5.82, 31.29], [-0.73, 0.87, 31.19], [1.47, 4.33, 31.18], [-1.84, 3.81, 30.51], [-1.82, 1.94, 30.24], [-0.06, 4.58, 30.19], [-6.49, 9.73, 30.02], [-0.25, 6.27, 29.78], [1.41, 3.86, 29.5], [-0.36, 1.24, 29.46], [-7.96, 7.08, 29.14], [0.43, 4.94, 28.48], [-2.01, 1.46, 28.61], [2.28, 5.01, 28.4], [-2.19, 7.38, 46.64], [-8.44, 4.84, 46.53], [-6.11, 8.52, 46.52], [-4.76, 5.43, 46.27], [-4.64, 3.59, 45.77], [-3.01, 6.15, 45.76], [-4.67, 8.67, 45.44], [-3.12, 7.89, 45.28], [-6.28, 7.93, 44.94], [-7.93, 5.31, 44.97], [-6.18, 6.08, 44.64], [-2.62, 6.55, 44.05], [-4.79, 3.07, 44.07], [-5.53, 9.16, 43.94], [-5.43, 5.74, 42.92], [-3.64, 5.83, 42.82], [-4.6, 4.21, 42.81], [-4.74, 8.79, 42.22], [-4.7, 6.93, 41.89], [-6.14, 4.54, 41.88], [-3.17, 4.48, 41.6], [-6.29, 6.22, 41.4], [-4.75, 3.77, 41.11], [-3.32, 6.16, 41.12], [-1.58, 7.0, 40.76], [-5.82, 4.88, 40.18], [-4.85, 6.49, 40.19], [-4.03, 4.95, 40.06], [-5.5, 9.18, 39.06], [-6.85, 4.16, 38.95], [-4.67, 7.64, 38.94], [-3.24, 4.59, 38.35], [-7.92, 5.28, 38.01], [-6.21, 7.97, 38.01], [-3.24, 7.91, 37.72], [-1.65, 7.11, 37.52], [-4.82, 7.2, 37.24], [-6.53, 4.51, 37.24], [-4.8, 5.34, 36.89], [-5.9, 8.31, 36.3], [-8.06, 4.83, 36.31], [-4.1, 8.39, 36.19], [-4.01, 4.98, 35.18], [-2.21, 5.05, 35.07], [-3.18, 3.44, 35.06], [-3.31, 8.02, 34.48], [-3.28, 6.17, 34.13], [-4.72, 3.77, 34.13], [-6.46, 6.25, 33.84], [-4.87, 5.45, 33.65], [-3.33, 3.0, 33.36], [-1.9, 5.4, 33.36], [-4.86, 8.78, 33.03], [-4.39, 4.11, 32.42], [-3.43, 5.72, 32.45], [-7.33, 6.73, 32.34], [-4.04, 8.44, 31.34], [-5.4, 3.38, 31.18], [-3.27, 6.86, 31.22], [-6.52, 6.37, 30.68], [-6.45, 4.54, 30.26], [-4.83, 7.24, 30.38], [-1.86, 7.07, 29.97], [-4.94, 8.95, 29.88], [-3.52, 6.39, 29.55], [-5.11, 3.68, 29.46], [-3.45, 4.58, 28.95], [-4.57, 7.63, 28.75], [-6.64, 4.01, 28.54], [-2.8, 7.52, 28.59]], "relaxed_positions_A": [[-6.28, 5.26, 7.34], [-6.28, 7.05, 7.12], [-4.71, 7.62, 7.89], [-7.85, 4.42, 7.99], [-4.71, 6.98, 9.73], [-4.71, 5.1, 9.81], [-6.28, 9.59, 10.64], [-6.28, 7.62, 10.66], [-6.28, 5.09, 12.5], [-6.28, 7.05, 12.52], [-4.71, 7.63, 13.4], [-7.85, 4.43, 13.43], [-4.71, 6.98, 15.16], [-4.71, 5.09, 15.2], [-6.28, 9.6, 16.07], [-6.28, 7.63, 16.1], [-6.28, 5.09, 17.93], [-6.28, 7.05, 17.96], [-4.71, 7.63, 18.83], [-7.85, 4.43, 18.87], [-4.71, 6.98, 20.6], [-4.71, 5.09, 20.63], [-6.28, 9.6, 21.51], [-6.28, 7.63, 21.54], [-6.3, 5.07, 23.41], [-6.26, 7.03, 23.36], [-4.71, 7.63, 24.24], [-7.89, 4.45, 24.38], [-4.66, 6.91, 25.91], [-4.82, 5.08, 26.2], [-6.47, 9.67, 27.12], [-6.1, 7.59, 27.19], [-3.14, 5.26, 7.34], [-3.14, 7.05, 7.12], [-1.57, 7.62, 7.89], [-4.71, 4.42, 7.99], [-1.57, 6.98, 9.73], [-1.57, 5.1, 9.81], [-6.28, 4.5, 10.64], [-3.14, 7.62, 10.66], [-3.14, 5.09, 12.5], [-3.14, 7.05, 12.52], [-4.71, 2.54, 13.4], [-4.71, 4.43, 13.43], [-1.57, 6.98, 15.16], [-1.57, 5.09, 15.2], [-6.28, 4.51, 16.07], [-3.14, 7.63, 16.1], [-3.14, 5.09, 17.93], [-3.14, 7.05, 17.96], [-4.71, 2.54, 18.83], [-4.71, 4.43, 18.87], [-1.57, 6.98, 20.6], [-1.57, 5.09, 20.63], [-6.28, 4.51, 21.51], [-3.14, 7.63, 21.54], [-3.17, 5.1, 23.4], [-3.11, 7.06, 23.38], [-4.64, 2.52, 24.22], [-4.72, 4.41, 24.39], [-1.34, 6.9, 25.92], [-1.58, 5.06, 26.19], [-6.43, 4.52, 27.1], [-3.0, 7.51, 26.67], [-0.0, 0.17, 7.34], [0.0, 1.96, 7.12], [-7.85, 7.62, 7.89], [1.57, 4.42, 7.99], [-7.85, 6.98, 9.73], [-7.85, 5.1, 9.81], [-0.0, 4.5, 10.64], [-0.0, 2.53, 10.66], [0.0, 0.0, 12.5], [0.0, 1.96, 12.52], [1.57, 2.54, 13.4], [1.57, 4.43, 13.43], [-7.85, 6.98, 15.16], [-7.85, 5.09, 15.2], [0.0, 4.51, 16.07], [0.0, 2.55, 16.1], [0.0, 0.0, 17.93], [0.0, 1.96, 17.96], [1.57, 2.54, 18.83], [1.57, 4.43, 18.87], [-7.85, 6.98, 20.6], [-7.85, 5.09, 20.63], [0.0, 4.51, 21.51], [0.0, 2.55, 21.54], [-0.0, 0.01, 23.37], [0.04, 1.96, 23.37], [-7.81, 7.61, 24.25], [1.55, 4.42, 24.29], [-7.73, 7.0, 26.02], [-7.96, 5.13, 26.21], [-0.05, 4.45, 27.09], [0.09, 2.52, 26.83], [-0.0, 5.26, 7.34], [-3.14, 1.96, 7.12], [-1.57, 2.53, 7.89], [-1.57, 4.42, 7.99], [-1.57, 1.89, 9.73], [1.57, 5.1, 9.81], [-3.14, 4.5, 10.64], [-3.14, 2.53, 10.66], [0.0, 5.09, 12.5], [-3.14, 1.96, 12.52], [-1.57, 2.54, 13.4], [-1.57, 4.43, 13.43], [-1.57, 1.89, 15.16], [1.57, 5.09, 15.2], [-3.14, 4.51, 16.07], [-3.14, 2.55, 16.1], [0.0, 5.09, 17.93], [-3.14, 1.96, 17.96], [-1.57, 2.54, 18.83], [-1.57, 4.43, 18.87], [-1.57, 1.89, 20.6], [1.57, 5.09, 20.63], [-3.14, 4.51, 21.51], [-3.14, 2.55, 21.54], [-0.02, 5.08, 23.37], [-3.1, 1.95, 23.34], [-1.54, 2.55, 24.2], [-1.6, 4.43, 24.38], [-1.46, 1.87, 25.9], [1.53, 5.08, 26.03], [-3.2, 4.45, 27.25], [-2.97, 2.42, 27.05], [2.46, 4.81, 46.69], [-3.78, 2.27, 46.58], [-1.45, 5.95, 46.57], [-0.11, 2.87, 46.32], [0.01, 1.02, 45.82], [1.64, 3.58, 45.81], [-0.01, 6.1, 45.49], [1.54, 5.32, 45.33], [-1.63, 5.36, 44.99], [-3.27, 2.74, 45.02], [-1.53, 3.51, 44.69], [2.03, 3.99, 44.1], [-0.14, 0.51, 44.12], [-0.87, 6.6, 43.99], [-0.78, 3.18, 42.97], [1.02, 3.26, 42.87], [0.05, 1.64, 42.86], [-0.09, 6.23, 42.28], [-0.05, 4.37, 41.94], [-1.49, 1.97, 41.94], [-7.94, 7.0, 41.65], [-1.64, 3.65, 41.45], [-0.1, 1.2, 41.16], [1.33, 3.6, 41.17], [-6.35, 9.52, 40.82], [-1.17, 2.31, 40.23], [-0.2, 3.92, 40.24], [0.62, 2.39, 40.12], [-0.85, 6.61, 39.11], [-2.2, 1.59, 39.0], [-0.02, 5.07, 38.99], [-8.01, 7.11, 38.4], [-3.27, 2.71, 38.06], [-1.56, 5.4, 38.06], [1.41, 5.34, 37.77], [-6.42, 9.63, 37.57], [-0.17, 4.63, 37.29], [-1.88, 1.94, 37.29], [-0.15, 2.78, 36.94], [-1.24, 5.74, 36.35], [-3.41, 2.27, 36.36], [0.55, 5.82, 36.24], [0.65, 2.41, 35.23], [-6.99, 7.57, 35.12], [-7.95, 5.96, 35.11], [1.34, 5.45, 34.53], [1.37, 3.6, 34.18], [-0.06, 1.2, 34.18], [-1.8, 3.69, 33.89], [-0.21, 2.89, 33.7], [-8.1, 5.52, 33.41], [-6.67, 7.92, 33.41], [-0.22, 6.2, 33.06], [0.24, 1.55, 32.48], [1.22, 3.15, 32.48], [-2.65, 4.17, 32.33], [0.53, 5.81, 31.34], [-0.8, 0.85, 31.25], [1.4, 4.3, 31.22], [-1.9, 3.78, 30.56], [-1.89, 1.92, 30.3], [-0.12, 4.57, 30.22], [-6.56, 9.71, 30.07], [-0.32, 6.26, 29.84], [1.34, 3.84, 29.53], [-0.45, 1.22, 29.55], [-8.1, 7.08, 29.16], [0.4, 4.93, 28.5], [-2.07, 1.45, 28.66], [2.23, 5.0, 28.45], [-2.25, 7.35, 46.69], [-8.49, 4.81, 46.58], [-6.16, 8.5, 46.57], [-4.82, 5.41, 46.32], [-4.7, 3.57, 45.82], [-3.07, 6.13, 45.81], [-4.72, 8.64, 45.49], [-3.18, 7.87, 45.33], [-6.34, 7.91, 44.99], [-7.99, 5.29, 45.02], [-6.24, 6.06, 44.69], [-2.68, 6.53, 44.1], [-4.85, 3.05, 44.12], [-5.59, 9.14, 43.99], [-5.49, 5.72, 42.97], [-3.69, 5.8, 42.87], [-4.66, 4.19, 42.86], [-4.8, 8.77, 42.28], [-4.76, 6.91, 41.94], [-6.2, 4.51, 41.94], [-3.23, 4.45, 41.65], [-6.35, 6.2, 41.45], [-4.81, 3.74, 41.16], [-3.38, 6.14, 41.17], [-1.64, 6.98, 40.82], [-5.88, 4.86, 40.23], [-4.91, 6.47, 40.24], [-4.09, 4.93, 40.12], [-5.56, 9.15, 39.11], [-6.91, 4.14, 39.0], [-4.73, 7.62, 38.99], [-3.3, 4.56, 38.4], [-7.98, 5.25, 38.06], [-6.27, 7.94, 38.06], [-3.3, 7.89, 37.77], [-1.71, 7.09, 37.57], [-4.88, 7.18, 37.29], [-6.59, 4.48, 37.29], [-4.86, 5.32, 36.94], [-5.96, 8.29, 36.35], [-8.12, 4.81, 36.36], [-4.16, 8.36, 36.24], [-4.06, 4.95, 35.23], [-2.27, 5.03, 35.12], [-3.24, 3.42, 35.11], [-3.37, 8.0, 34.53], [-3.34, 6.14, 34.18], [-4.78, 3.74, 34.18], [-6.52, 6.23, 33.89], [-4.93, 5.43, 33.7], [-3.39, 2.98, 33.41], [-1.96, 5.37, 33.41], [-4.91, 8.76, 33.08], [-4.45, 4.08, 32.46], [-3.5, 5.7, 32.5], [-7.38, 6.7, 32.37], [-4.12, 8.42, 31.38], [-5.47, 3.37, 31.22], [-3.34, 6.84, 31.26], [-6.6, 6.35, 30.67], [-6.52, 4.52, 30.28], [-4.9, 7.22, 30.39], [-1.92, 7.06, 30.02], [-5.0, 8.93, 29.91], [-3.58, 6.38, 29.59], [-5.18, 3.66, 29.49], [-3.51, 4.57, 28.99], [-4.62, 7.62, 28.76], [-6.68, 3.99, 28.55], [-2.83, 7.49, 28.6]], "largest_force_eV_per_A": 0.069}, "run_times": ["structure search with the learned potential PET-MAD and D3 (268 atoms): 683 s on 16 vCPUs (AMD EPYC).", "r²SCAN+rVV10 potentials and edges of a bulk crystal in our DFT code, 2 runs (8 to 14 atoms): 3 to 5 s each on 16 vCPUs (AMD EPYC).", "HSE06 band edges of a bulk crystal in our DFT code, 2 runs (8 to 14 atoms): 7 to 8 s each on 16 vCPUs (AMD EPYC).", "r²SCAN+rVV10 relaxation of a slab in our DFT code, 3 runs (128 to 268 atoms): 60 to 776 s each on 16 vCPUs (AMD EPYC, Intel Xeon).", "r²SCAN+rVV10 single point of a slab in our DFT code, 3 runs (128 to 268 atoms): 35 to 155 s each on 16 vCPUs (AMD EPYC, Intel Xeon)."]}